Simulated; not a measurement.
{"title": "Cu dissolved in V₂AlC", "series": ["Cu in conducting carbides, between the sites", "Cu in conducting carbides, on a metal's site", "Cu in conducting carbides, on a non-metal's site", "Guests in V₂AlC, between the sites", "Guests in V₂AlC, on the Al site", "Guests in V₂AlC, on the C site", "Guests in V₂AlC, on the V site"], "method": "Plane-wave PAW DFT in our DFT code, in a neutral periodic cell of the ideal crystal, of fixed size, at 0 K, with no zero-point energy or spin–orbit coupling. The learned potential PET-OMat-S 1.0 proposed starting structures, and gives none of the values. r²SCAN relaxed them with quicker settings: a 2×2×2 k-mesh, a smearing of 0.2 eV, coarser grids, larger cores for a host's late metals, and plane waves that fade out around 390 eV. r²SCAN's energies are single points at those structures, on a 6×6×5 mesh (interpolated from a coarser one) with that cutoff at 450 eV and a search for lower electronic and magnetic states, and are extrapolated from a smearing of 0.1 eV to none. PBEsol, RPBE and optB86b-vdW gave single points on the coarse mesh, with spin only where r²SCAN has moments and with those structures stretched to each one's own lattice, and take r²SCAN's correction for the mesh.", "definitions": "A solution energy is that of putting one guest atom in the crystal, and is positive where that costs energy. The guest comes from face-centred cubic Cu. A removed host atom joins its own pure element (body-centred cubic V; face-centred cubic Al; diamond), so energies for different sites aren't for one equilibrium. A relaxation volume is by how much the defect would swell the crystal at a fixed shape (which the bulk modulus also assumes), from the cell's pressure. The strain energy is roughly what that swelling would take off the solution energy, and hasn't been taken off.", "known_errors": "These solution energies haven't been checked against measurements. In tests, a final mesh 1.6 times as dense moved 9 solution energies by 0.03 eV on average (0.9% of their size, and 0.06 eV at most). Cells of twice the size moved 15 solution energies by 0.05 eV on average (1.4% of their size, and 0.19 eV at most). VASP in our DFT code's place moved 9 solution energies by 0.01 eV on average (0.3% of their size, and 0.03 eV at most).", "host": {"name": "V₂AlC", "structure": "layered MAX phase", "space_group": "P6_3/mmc (194)", "r²SCAN lattice constants, Å": [2.886, 2.886, 13.119], "r²SCAN bulk modulus, GPa": 185, "supercell": "128 sites, at least 11.54 Å from their images", "formation energy, eV per atom": {"r²SCAN": -0.62, "PBEsol": -0.58, "RPBE": -0.56, "optB86b-vdW": -0.57}}, "sites": {"on the V site": {"solution energy, eV": {"against pure V": {"r²SCAN": 2.53, "PBEsol": 2.61, "RPBE": 2.47, "optB86b-vdW": 2.54}}, "agreement": "r²SCAN, PBEsol, RPBE and optB86b-vdW put it from 2.47 to 2.61 eV, a spread of 6% of r²SCAN's value.", "in r²SCAN": {"guest's nearest atoms' distances, Å": {"C": [2.13, 2.13, 2.13], "Al": [2.61, 2.61, 2.61]}, "guest's moment, μB": 0.0, "relaxation volume, Å³": 0.8, "those distances in the perfect crystal, Å": {"C": [2.01, 2.01, 2.01]}, "guest's distance from the site, Å": 0.15, "largest move of a host atom, Å": 0.04, "strain energy of the fixed cell, eV": 0.0, "atoms around the guest (x y z from it, Å)": "C -1.47 0.85 -1.28; C 0.00 -1.70 -1.28; C 1.47 0.85 -1.28; Al 0.00 1.65 2.02; Al 1.43 -0.83 2.02; Al -1.43 -0.83 2.02; V 1.45 2.48 -0.17; V 2.87 0.01 -0.17; V 1.42 -2.49 -0.17; V -1.45 2.48 -0.17; V -1.42 -2.49 -0.17; V -2.87 0.02 -0.17; V -1.42 -0.82 -2.38; V 1.42 -0.82 -2.38; V 0.00 1.64 -2.38"}}, "on the Al site": {"solution energy, eV": {"against pure Al": {"r²SCAN": 0.99, "PBEsol": 0.91, "RPBE": 0.82, "optB86b-vdW": 0.9}}, "agreement": "r²SCAN, PBEsol, RPBE and optB86b-vdW put it from 0.82 to 0.99 eV, a spread of 17% of r²SCAN's value.", "in r²SCAN": {"guest's nearest atoms' distances, Å": {"V": [2.73, 2.73, 2.73, 2.73, 2.73, 2.73], "Al": [2.8, 2.8, 2.81, 2.81, 2.81, 2.81]}, "guest's moment, μB": 0.0, "relaxation volume, Å³": -1.1, "those distances in the perfect crystal, Å": {"V": [2.72, 2.72, 2.72, 2.72, 2.72, 2.72], "Al": [2.89, 2.89, 2.89, 2.89, 2.89, 2.89]}, "guest's distance from the site, Å": 0.0, "largest move of a host atom, Å": 0.08, "strain energy of the fixed cell, eV": 0.0, "atoms around the guest (x y z from it, Å)": "V 0.00 -1.66 -2.17; V 0.00 -1.66 2.17; V -1.44 0.83 2.17; V -1.44 0.83 -2.17; V 1.44 0.83 -2.17; V 1.44 0.83 2.17; Al -1.40 -2.43 0.00; Al -2.80 0.00 0.00; Al 1.41 -2.43 0.00; Al -1.40 2.43 0.00; Al 1.40 2.43 0.00; Al 2.81 0.00 0.00"}}, "on the C site": {"solution energy, eV": {"against pure C": {"r²SCAN": 5.98, "PBEsol": 5.91, "RPBE": 5.68, "optB86b-vdW": 5.76}}, "agreement": "r²SCAN, PBEsol, RPBE and optB86b-vdW put it from 5.68 to 5.98 eV, a spread of 5% of r²SCAN's value.", "in r²SCAN": {"guest's nearest atoms' distances, Å": {"V": [2.22, 2.22, 2.22, 2.23, 2.23, 2.23]}, "guest's moment, μB": 0.0, "relaxation volume, Å³": 12.9, "those distances in the perfect crystal, Å": {"V": [2.01, 2.01, 2.01, 2.01, 2.01, 2.01]}, "guest's distance from the site, Å": 0.01, "largest move of a host atom, Å": 0.22, "strain energy of the fixed cell, eV": 0.06, "atoms around the guest (x y z from it, Å)": "V 0.00 1.86 1.22; V 1.61 -0.93 1.22; V -1.61 -0.93 1.23; V 0.00 -1.85 -1.24; V -1.60 0.93 -1.24; V 1.60 0.93 -1.24; C -1.45 -2.51 -0.01; C -2.90 0.00 -0.01; C 2.90 0.00 -0.01; C 1.45 2.51 -0.01; C 1.45 -2.51 -0.01; C -1.45 2.51 -0.01"}}, "added, as an interstitial": {"solution energy, eV": {"r²SCAN": 2.09, "PBEsol": 2.08, "RPBE": 2.06, "optB86b-vdW": 2.01}, "agreement": "r²SCAN, PBEsol, RPBE and optB86b-vdW put it from 2.01 to 2.09 eV, a spread of 4% of r²SCAN's value.", "in r²SCAN": {"form": "The guest lies off the sites, 1.67 Å from the nearest.", "guest's nearest atoms' distances, Å": {"Al": [2.14, 2.14, 2.14], "V": [2.69, 2.69, 2.69, 2.69, 2.69, 2.69]}, "guest's moment, μB": 0.0, "relaxation volume, Å³": 11.4, "atoms around the guest (x y z from it, Å)": "Al -1.85 1.07 0.00; Al 0.00 -2.14 0.00; Al 1.85 1.07 0.00; V 0.00 1.66 2.12; V 1.43 -0.83 2.12; V -1.43 -0.83 2.12; V 0.00 1.66 -2.12; V 1.43 -0.83 -2.12; V -1.43 -0.83 -2.13; C 0.00 0.00 3.26; C 0.00 0.00 -3.27; Al -2.91 -1.68 0.00; Al 0.00 3.36 0.00; Al 2.91 -1.68 0.00", "strain energy of the fixed cell, eV": 0.05}}}, "run_times": ["r²SCAN relaxation of the perfect supercell, in our DFT code (128 atoms): 65 s on 16 vCPUs (AMD EPYC).", "r²SCAN single points at the full cutoff, on the fine mesh with a search for lower electronic states, and on the coarse mesh, in our DFT code, 6 runs (128 to 129 atoms): 797 to 2,550 s each on 16 vCPUs (AMD EPYC).", "single points in PBEsol, RPBE, optB86b-vdW, in our DFT code, 5 runs (128 to 129 atoms): 137 to 2,056 s each on 8 vCPUs (AMD EPYC, Intel Xeon).", "relaxations of a reference crystal or molecule in each functional, in our DFT code, 10 runs (1 to 8 atoms): 5 to 43 s each on 8 vCPUs (AMD EPYC).", "a search for single sites' forms with the learned potential PET-OMat-S 1.0, which only proposes structures, 3 runs (128 atoms): 78 to 124 s each on 4 vCPUs (AMD EPYC).", "r²SCAN relaxations of one site, in our DFT code, 3 runs (128 atoms): 85 to 107 s each on 8 vCPUs (AMD EPYC).", "a search for forms and paths with the learned potential PET-OMat-S 1.0, which only proposes structures (129 atoms): 1,170 s on 8 vCPUs (AMD EPYC).", "a stretch of the search for the lowest path, which is many r²SCAN relaxations and elastic bands, in our DFT code, 4 runs (129 atoms): 1,971 to 4,978 s each on 16 vCPUs (AMD EPYC).", "r²SCAN single points at the full cutoff, on the fine mesh with a search for lower electronic states, and on the coarse mesh, in our DFT code (129 atoms): 1,539 s on 32 vCPUs (Intel Xeon).", "single points in HSE06, in our DFT code (129 atoms): 53 s on one H200."]}